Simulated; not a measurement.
{"material": "C2/m Al₂O₃(100) on P6₃/mmc MgMoN₂(10-12)", "family": "junctions of semiconductors and insulators", "design": {"substrate": "MgMoN2", "film": "Al2O3 C2/m", "fit": 1}, "method": "One abrupt interface between two stoichiometric slabs in vacuum, at 0 K, with the film strained to the substrate. Indices are on the axes of each space group's standard setting. Each crystal was relaxed beforehand in r²SCAN+rVV10 in VASP. The learned potential PET-MAD ranked its faces and endings, and with D3 chose the arrangement, and but for magnetic metals and some other magnets set the film's thinning and inner displacements and each slab's far face, which DFT holds as they are. r²SCAN+rVV10 in our DFT code (PAW, 480 eV, dipole correction) relaxed up to 6 Å on each side of the interface, and the same atoms of each slab alone, for up to three pairs of endings. The values are those of the pair with the highest work of separation less the cost of its two cuts, which is the potential's less what the bare slabs gain in DFT. Band edges are those of the unstrained bulk crystals in HSE06, plus any spin–orbit shift from r²SCAN in VASP, lined up by the atoms' potentials in each slab's middle, and followed to the interface along any field there.", "check_against_measurements": {"summary": "The valence offsets were compared with published measurements on 103 pairs, whatever face was measured, and the conduction offsets on 40, many of them derived from measured gaps. They were 0.91 and 0.93 eV off (root mean square). Half of the valence offsets were within 0.38 eV, but 19 missed by over 1 eV, and the worst by 3.9 eV. Sorted afterwards, those with a face that is said to be made neutral by a partly filled plane, or with a warning of a field, did no better than predicting no change, and those with a gap of over 6 eV were about 1.2 eV off. The work and the dipole are unchecked. About a fifth of the library was added after this comparison: most of its magnets, ordered alloys and semimetals, every crystal of over 24 atoms, and those with Pr, Nd or a noble gas.", "properties": {"valence offset": {"bar": "missed, with a mean error in a change of 0.92 eV, against a bar of 0.35 and 1.76 for predicting no change", "least_change_taken_as_resolved": "0.95 eV"}, "conduction offset": {"bar": "missed, with a mean error in a change of 0.70 eV, against a bar of 0.35 and 1.42 for predicting no change", "least_change_taken_as_resolved": "0.95 eV"}}}, "known_limit": "Our DFT code often warns that a k-mesh, which is shifted off Γ, lacks the crystal's symmetry. For 107 bulk crystals with that warning, the HSE06 gaps were within 0.1 eV of VASP's. Its effect on the slabs is untested.", "warnings": ["Nothing tests how far the two crystals would react in time, or whether this interface could be grown. Other faces, endings or oxygen contents can give very different values."], "caution": "Some of these results are doubtful; see the notes after them.", "substrate": {"formula": "MgMoN2", "space_group": "P6_3/mmc", "lattice_lengths_A": [2.906, 2.906, 10.504], "face": "(10-12)", "cells_in_the_ending": 1, "outer_planes_before_relaxing": "N, MoN at 1.1 Å, Mg₂N at 1.4 Å, Mo at 1.7 Å", "on_the_relaxed_bare_face": "each element's outermost atom lies at a depth of 0.0 Å for N, 1.0 Å for Mo and 1.0 Å for Mg", "hse06_gap_eV": 1.28, "r2scan_rvv10_gap_without_spin_orbit_coupling_eV": 0.87, "spin_orbit_coupling_included": true, "bare_ionisation_energy_eV": 4.61, "bare_electron_affinity_eV": 3.33}, "film": {"formula": "Al2O3", "space_group": "C2/m", "lattice_lengths_A": [11.754, 2.903, 5.61], "face": "(100)", "cells_in_the_ending": 1, "outer_planes_before_relaxing": "AlO₂, Al at 0.9 Å, O₂ at 2.0 Å", "on_the_relaxed_bare_face": "each element's outermost atom lies at a depth of 0.0 Å for O and 0.3 Å for Al", "note": "The lattice lengths are the unstrained crystal's, and the bare levels the strained film's.", "hse06_gap_eV": 6.64, "r2scan_rvv10_gap_without_spin_orbit_coupling_eV": 5.57, "spin_orbit_coupling_included": false, "bare_ionisation_energy_eV": 7.92, "bare_electron_affinity_eV": 1.29}, "fit": "2 cells of Al₂O₃(100) on 1 of MgMoN₂(10-12), with [010] along [1-210], in 33.9 Å² and 160 atoms; the film is strained by +3.8% and +0.1% in the plane and −2.2% along its normal", "values": {"valence_offset_eV": -3.34, "conduction_offset_eV": 2.02, "work_of_separation_J_per_m2": 1.38, "shortest_distance_across_A": 1.89, "interface_dipole_eV": -0.02, "alignment": "straddling (type I), with the lower conduction edge in MgMoN₂ and the higher valence edge in MgMoN₂"}, "standard_errors": {}, "definitions": {"valence_offset_eV": "The film's valence edge less the substrate's.", "conduction_offset_eV": "The film's conduction edge less the substrate's.", "work_of_separation_J_per_m2": "The energy to part the interface into two relaxed slabs, with the film still strained.", "shortest_distance_across_A": "The shortest distance between an atom of the substrate and one of the film.", "interface_dipole_eV": "How far joining raises the film's levels against the substrate's, from where a common vacuum level puts them."}, "search": ["the learned potential PET-MAD, with D3's dispersion, relaxed 32 placings, and has a work of separation of 1.46 J/m² for this one", "MgMoN₂ ends, before relaxing and in one cell of its face, in N, MoN at 1.1 Å, Mg₂N at 1.4 Å, Mo at 1.7 Å", "Al₂O₃ ends, before relaxing and in one cell of its face, in AlO₂, Al at 0.9 Å, O₂ at 2.0 Å"], "other_endings": [], "bonding": "shortest distance across 1.89 Å (Al–N, the film's atom first); contacts within 1.17 times their covalent radii and 0.7 Å of both atoms' shortest: Al–N 5.9 per nm² at 1.89–2.24 Å, O–Mg 3.0 per nm² at 2.08 Å, O–Mo 3.0 per nm² at 2.11 Å", "structure": {"cell_A": [[2.906, 0.0, 0.0], [0.0, 11.648, 0.0], [0.0, 0.0, 57.6]], "symbols": "N Mo N Mg Mg N Mo N N Mo N Mg Mg N Mo N N Mo N Mg Mg N Mo N N Mo N Mg Mg N Mo N N Mo N Mg Mg N Mo N N Mo N Mg Mg N Mo N N Mo N Mg Mg N Mo N N Mo N Mg Mg N Mo N N Mo N Mg Mg N Mo N N Mo N Mg Mg N Mo N O O Al Al O O Al Al O O O O Al Al O O Al Al O O O O Al Al O O Al Al O O O O Al Al O O Al Al O O O O Al Al O O Al Al O O O O Al Al O O Al Al O O O O Al Al O O Al Al O O O O Al Al O O Al Al O O", "substrate_atoms": 80, "positions_from_the_learned_potential_A": [[1.45, 8.85, 6.56], [1.46, 10.31, 7.55], [2.91, 0.19, 7.54], [1.45, 1.77, 7.71], [2.91, 7.7, 7.63], [0.0, 3.38, 7.9], [1.46, 4.8, 8.32], [0.0, 9.61, 8.88], [1.46, 6.78, 9.03], [0.0, 11.52, 9.77], [1.46, 1.38, 9.9], [0.0, 2.89, 10.07], [1.45, 8.72, 10.09], [1.46, 4.5, 10.26], [0.0, 6.05, 10.43], [1.45, 10.71, 11.05], [0.0, 7.92, 11.41], [1.45, 0.94, 11.97], [0.0, 2.47, 12.16], [1.45, 4.03, 12.34], [0.0, 9.86, 12.34], [0.0, 5.6, 12.52], [1.45, 7.13, 12.72], [0.0, 0.14, 13.27], [1.45, 9.02, 13.67], [0.0, 2.03, 14.23], [1.45, 3.56, 14.43], [0.0, 5.12, 14.61], [1.45, 10.95, 14.61], [1.45, 6.69, 14.79], [0.0, 8.22, 14.99], [1.45, 1.23, 15.54], [-0.0, 10.11, 15.94], [1.45, 3.12, 16.5], [0.0, 4.64, 16.7], [1.45, 6.21, 16.88], [0.0, 0.39, 16.88], [-0.0, 7.78, 17.06], [1.45, 9.3, 17.26], [0.0, 2.31, 17.81], [1.45, 11.19, 18.21], [-0.0, 4.2, 18.77], [1.45, 5.73, 18.97], [0.0, 7.3, 19.15], [1.45, 1.47, 19.15], [1.45, 8.86, 19.33], [0.0, 10.39, 19.53], [1.45, 3.4, 20.08], [2.91, 0.63, 20.48], [1.45, 5.29, 21.04], [0.0, 6.82, 21.24], [1.45, 8.39, 21.42], [0.0, 2.56, 21.42], [2.91, 9.95, 21.6], [1.45, 11.48, 21.79], [0.0, 4.49, 22.35], [1.45, 1.72, 22.75], [2.91, 6.38, 23.31], [1.45, 7.91, 23.51], [0.0, 9.47, 23.69], [1.45, 3.65, 23.69], [1.45, 11.03, 23.85], [2.9, 0.91, 24.05], [1.45, 5.58, 24.61], [2.91, 2.78, 24.97], [1.45, 7.48, 25.59], [2.91, 9.01, 25.78], [1.45, 10.59, 25.96], [2.91, 4.77, 25.93], [2.9, 0.46, 26.12], [1.45, 1.96, 26.28], [2.91, 6.73, 26.92], [1.45, 3.86, 27.15], [0.0, 8.66, 27.77], [1.45, 10.07, 28.04], [2.9, 11.64, 28.37], [1.45, 5.86, 28.28], [1.45, 1.6, 28.41], [2.9, 3.14, 28.45], [2.91, 4.81, 29.25], [1.45, 2.07, 51.04], [1.45, 10.39, 51.02], [0.0, 9.14, 50.78], [1.45, 0.41, 50.28], [0.0, 0.43, 49.27], [2.91, 9.12, 48.97], [1.45, 9.16, 48.0], [2.91, 0.33, 47.4], [1.45, 10.78, 47.29], [1.45, 1.71, 47.21], [0.0, 0.49, 45.48], [2.91, 3.1, 45.37], [1.45, 1.88, 45.31], [0.0, 10.54, 44.62], [1.45, 10.6, 43.64], [1.45, 1.76, 43.47], [2.91, 1.82, 42.49], [1.45, 10.48, 41.8], [0.0, 9.26, 41.74], [0.0, 0.22, 41.63], [1.45, 10.66, 39.9], [1.45, 1.62, 39.79], [2.91, 0.4, 39.73], [1.45, 9.06, 39.04], [0.0, 9.12, 38.07], [2.91, 0.28, 37.89], [1.45, 0.34, 36.91], [0.0, 3.18, 36.22], [1.45, 1.96, 36.16], [1.45, 10.39, 36.06], [0.0, 9.2, 34.37], [0.0, 0.11, 34.24], [1.45, 10.55, 34.19], [2.91, 1.7, 33.45], [1.45, 1.63, 32.46], [1.46, 10.42, 32.33], [0.0, 10.39, 31.36], [1.45, 1.52, 30.62], [2.91, 0.22, 30.42], [2.9, 2.69, 30.5], [1.45, 7.9, 51.04], [1.45, 4.57, 51.02], [0.0, 3.32, 50.78], [1.45, 6.24, 50.28], [0.0, 6.25, 49.27], [2.91, 3.3, 48.97], [1.45, 3.33, 48.0], [2.91, 6.16, 47.4], [1.45, 4.95, 47.29], [1.45, 7.53, 47.21], [0.0, 6.32, 45.48], [2.91, 8.92, 45.37], [1.45, 7.7, 45.31], [0.0, 4.71, 44.62], [1.45, 4.77, 43.64], [1.45, 7.59, 43.47], [2.91, 7.65, 42.49], [1.45, 4.66, 41.8], [0.0, 3.44, 41.74], [0.0, 6.05, 41.63], [1.45, 4.84, 39.9], [1.45, 7.44, 39.79], [2.91, 6.22, 39.73], [1.45, 3.23, 39.04], [0.0, 3.29, 38.07], [2.91, 6.11, 37.89], [1.45, 6.17, 36.91], [0.0, 9.0, 36.22], [1.45, 7.78, 36.16], [1.45, 4.57, 36.06], [2.91, 3.31, 34.27], [2.9, 5.88, 34.17], [1.45, 4.68, 34.04], [2.9, 7.56, 33.61], [1.45, 7.77, 32.7], [1.45, 4.55, 32.15], [2.91, 4.74, 31.11], [1.45, 7.67, 30.91], [0.0, 6.57, 30.92], [0.0, 8.89, 30.42]], "relaxed_positions_A": [[1.45, 8.85, 6.56], [1.46, 10.31, 7.55], [2.91, 0.19, 7.54], [1.45, 1.77, 7.71], [2.91, 7.7, 7.63], [0.0, 3.38, 7.9], [1.46, 4.8, 8.32], [0.0, 9.61, 8.88], [1.46, 6.78, 9.03], [0.0, 11.52, 9.77], [1.46, 1.38, 9.9], [0.0, 2.89, 10.07], [1.45, 8.72, 10.09], [1.46, 4.5, 10.26], [0.0, 6.05, 10.43], [1.45, 10.71, 11.05], [0.0, 7.92, 11.41], [1.45, 0.94, 11.97], [0.0, 2.47, 12.16], [1.45, 4.03, 12.34], [0.0, 9.86, 12.34], [0.0, 5.6, 12.52], [1.45, 7.13, 12.72], [0.0, 0.14, 13.27], [1.45, 9.02, 13.67], [0.0, 2.03, 14.23], [1.45, 3.56, 14.43], [0.0, 5.12, 14.61], [1.45, 10.95, 14.61], [1.45, 6.69, 14.79], [0.0, 8.22, 14.99], [1.45, 1.23, 15.54], [0.0, 10.11, 15.94], [1.45, 3.12, 16.5], [0.0, 4.64, 16.7], [1.45, 6.21, 16.88], [0.0, 0.39, 16.88], [0.0, 7.78, 17.06], [1.45, 9.3, 17.26], [0.0, 2.31, 17.81], [1.45, 11.19, 18.21], [0.0, 4.2, 18.77], [1.45, 5.73, 18.97], [0.0, 7.3, 19.15], [1.45, 1.47, 19.15], [1.45, 8.86, 19.33], [0.0, 10.39, 19.53], [1.45, 3.4, 20.08], [2.91, 0.63, 20.48], [1.45, 5.29, 21.04], [0.0, 6.82, 21.24], [1.45, 8.39, 21.42], [0.0, 2.56, 21.42], [2.91, 9.95, 21.6], [1.45, 11.48, 21.79], [0.0, 4.49, 22.35], [1.45, 1.72, 22.75], [2.91, 6.38, 23.31], [1.45, 7.91, 23.51], [0.0, 9.47, 23.69], [1.45, 3.65, 23.69], [1.45, 11.04, 23.86], [2.91, 0.91, 24.05], [1.45, 5.59, 24.62], [2.91, 2.78, 24.99], [1.45, 7.48, 25.6], [2.91, 9.01, 25.79], [1.45, 10.59, 25.99], [2.91, 4.78, 25.94], [2.91, 0.47, 26.12], [1.45, 1.97, 26.29], [2.91, 6.72, 26.93], [1.45, 3.86, 27.17], [0.0, 8.67, 27.8], [1.45, 10.1, 28.06], [2.91, 11.62, 28.4], [1.45, 5.92, 28.31], [1.45, 1.64, 28.44], [2.91, 3.15, 28.46], [2.91, 4.81, 29.25], [1.45, 2.09, 51.07], [1.45, 10.41, 51.05], [-0.0, 9.15, 50.81], [1.45, 0.43, 50.31], [-0.0, 0.44, 49.3], [2.9, 9.13, 49.0], [1.45, 9.17, 48.03], [2.9, 0.35, 47.43], [1.45, 10.79, 47.32], [1.45, 1.72, 47.24], [-0.0, 0.5, 45.51], [2.9, 3.11, 45.4], [1.45, 1.89, 45.34], [-0.0, 10.55, 44.65], [1.45, 10.61, 43.68], [1.45, 1.78, 43.5], [2.9, 1.84, 42.52], [1.45, 10.49, 41.83], [-0.0, 9.28, 41.77], [-0.0, 0.24, 41.67], [1.45, 10.67, 39.93], [1.45, 1.63, 39.82], [2.9, 0.41, 39.76], [1.45, 9.07, 39.08], [-0.0, 9.13, 38.1], [2.9, 0.3, 37.92], [1.45, 0.36, 36.94], [-0.0, 3.19, 36.25], [1.45, 1.97, 36.19], [1.45, 10.41, 36.09], [-0.0, 9.21, 34.4], [-0.0, 0.13, 34.28], [1.45, 10.57, 34.22], [2.91, 1.71, 33.49], [1.45, 1.65, 32.51], [1.45, 10.46, 32.37], [-0.0, 10.41, 31.4], [1.45, 1.54, 30.68], [2.91, 0.25, 30.46], [2.91, 2.71, 30.53], [1.45, 7.91, 51.07], [1.45, 4.58, 51.05], [-0.0, 3.33, 50.81], [1.45, 6.25, 50.31], [-0.0, 6.27, 49.3], [2.9, 3.31, 49.0], [1.45, 3.35, 48.03], [2.9, 6.17, 47.43], [1.45, 4.97, 47.32], [1.45, 7.55, 47.24], [-0.0, 6.33, 45.51], [2.9, 8.93, 45.4], [1.45, 7.72, 45.34], [-0.0, 4.73, 44.65], [1.45, 4.79, 43.68], [1.45, 7.6, 43.5], [2.9, 7.66, 42.52], [1.45, 4.67, 41.83], [-0.0, 3.45, 41.77], [-0.0, 6.06, 41.67], [1.45, 4.85, 39.93], [1.45, 7.45, 39.82], [2.9, 6.24, 39.76], [1.45, 3.25, 39.08], [-0.0, 3.31, 38.1], [2.9, 6.12, 37.92], [1.45, 6.18, 36.94], [-0.0, 9.01, 36.25], [1.45, 7.8, 36.19], [1.45, 4.58, 36.09], [2.91, 3.34, 34.3], [2.91, 5.9, 34.18], [1.45, 4.7, 34.07], [2.9, 7.58, 33.61], [1.45, 7.78, 32.7], [1.45, 4.57, 32.17], [2.91, 4.75, 31.14], [1.45, 7.7, 30.89], [-0.0, 6.58, 30.89], [-0.0, 8.92, 30.48]], "largest_force_eV_per_A": 0.037}, "notes_on_the_results": {"warnings": ["Alone, the slab of MgMoN₂ has states deep in its gap, as a face that isn't fully reconstructed does. Its bare levels, the dipole and the work may therefore be far from a real surface's, and so may the line-up where the crystals hardly bond.", "The joined cell has next to no gap in r²SCAN, so the offsets depend on how the states there are filled."]}, "run_times": ["structure search with the learned potential PET-MAD and D3 (160 atoms): 387 s on 16 vCPUs (AMD EPYC).", "r²SCAN+rVV10 potentials and edges of a bulk crystal in our DFT code, 2 runs (8 to 10 atoms): 4 to 5 s each on 16 vCPUs (AMD EPYC, Intel Xeon).", "HSE06 band edges of a bulk crystal in our DFT code, 2 runs (8 to 10 atoms): 5 to 27 s each on 16 vCPUs (AMD EPYC, Intel Xeon).", "r²SCAN+rVV10 relaxation of a slab in our DFT code, 3 runs (80 to 160 atoms): 73 to 480 s each on 16 vCPUs (Intel Xeon).", "r²SCAN+rVV10 single point of a slab in our DFT code, 3 runs (80 to 160 atoms): 33 to 257 s each on 16 vCPUs (Intel Xeon)."]}